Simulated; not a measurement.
{"property": "nucleation of a metal on a surface: a small cluster", "metal": "Ti", "atoms": 2, "substrate": "bare wurtzite ZnO(10-10)", "series": ["Ti clusters on bare wurtzite ZnO(10-10), by the number of atoms", "Clusters of 2 atoms on bare wurtzite ZnO(10-10), by the metal", "Clusters of 2 Ti atoms, by the substrate"], "slab": "The slab was cut from the bulk crystal, with 4 bilayers, of which the lowest 2 are held. Its back is bare and relaxed. Its cell has 128 atoms.", "method": "Plane-wave PAW DFT, with a dipole correction, a 2×2 k-mesh shifted off Γ and 0.03 eV of Gaussian smearing, from which the energies are extrapolated to none. r²SCAN+rVV10 (cutoff 570 eV) chose the structures. PBEsol (510 eV) and rev-vdW-DF2 (510 eV) relaxed those again wherever they give a value, with no wider search. All are on r²SCAN+rVV10's lattice. HSE06+D3(BJ) (510 eV) gives single points on r²SCAN+rVV10's structures. In the DFT code each final energy had a search for lower electronic states with collinear spins, which doesn't try every magnetic order. There is no spin–orbit, zero-point or thermal term, and no vibrations were calculated. The free atom is in each method's lowest state, which needn't be the real atom's.", "search": "The learned potentials PET-MAD-S v1.6.0 and PET-OMat-S v1.0.0 (with D3) and a third one relaxed 486 random, grown and altered starts, some of them as deep as the lone adatom, and any that split or came within 4.3 Å of its periodic image was dropped. r²SCAN+rVV10 at 450 eV on a 1×1 k-mesh shifted off Γ began to relax 16 of their low structures, and went on with 3, of which 2 had the full settings. A potential also chose some of the relaxations' steps, but every structure here ends on DFT's own forces (at most 0.06 eV/Å, or 0.08 in the other relaxed methods). HSE06+D3(BJ)'s values for the lowest cluster of 2 are from another structure, which another search had chosen, and which is 0.18 eV lower in that method. The lone adatom was relaxed from a structure that another search had found. In PBEsol the lone adatom is a lower one, at another site or spin than the one that is printed, from a separate search for its diffusion in the same cell. The clusters had no such search, so that is left out of the agreement on the binding's sign.", "definitions": "On the learned potentials most of this metal's clusters break bonds of this surface, so flat and heaped ones aren't compared. The energies are of the lowest structure that was met by relaxing clusters onto the surface, and include any reaction, so the binding against free atoms is only a lower bound. A positive binding is a gain.", "known_errors": "This method missed our own marks against measurements. In r²SCAN+rVV10, dimers' binding on metals had a median error of 47% (0.09 eV; always guessing the measured median gives 34%), too strong in 6 of 14, with the right sign in 10 of 11 changes over 0.1 eV. Lone atoms' binding, nearly all on metals, had a median error of 26% (0.53 eV; always guessing the measured median gives 15%), too strong in 21 of 26, with the right sign in 48 of 62 changes over 0.1 eV. Whether the flat cluster of six is the lower gave the observed wetting in 50 of 59 pairs, and wrongly said 'wets' in 9 and 'does not wet' in 0, while guessing that metals alone are wetted gets 50. No nitride, silica or passivated face was among these. A search of twice the effort from another seed, on 5 random pairs of this sort, ended over 0.1 eV lower for 3 of 10 structures and as much higher for 1 (by at most 0.6 eV, or 4% of that one's binding against free atoms).", "doubts": ["Some of these results are doubtful; see the notes after them."], "energies_eV": {"binding per atom, against lone adatoms": {"r²SCAN+rVV10": 0.05, "PBEsol": -0.29, "rev-vdW-DF2": -0.06, "HSE06+D3(BJ)": 0.32}, "energy per atom over the bulk metal": {"r²SCAN+rVV10": -2.39, "PBEsol": -2.47, "rev-vdW-DF2": -2.89}, "binding per atom, against free atoms": {"r²SCAN+rVV10": 7.27, "PBEsol": 8.3, "rev-vdW-DF2": 8.28, "HSE06+D3(BJ)": 6.89}}, "agreement_on_the_sign": {"binding per atom, against lone adatoms": "the methods disagree"}, "structures_in_r²SCAN+rVV10": {"surface_cell_ang": [[12.9, 0.0], [0.0, 10.39]], "lowest": {"shape": "a line", "distances_between_neighbours_ang": [3.28], "each_atom's_nearest_in_the_slab_ang": ["O 1.79, O 1.81, O 1.87, O 1.89", "O 1.78, O 1.81, O 1.87, O 1.90"], "heights_over_the_clean_slab's_highest_atom_but_H_ang": [-0.9, -0.9], "slab_bonds_parted": {"O–Zn": 15}, "largest_move_of_a_slab_atom_but_H_ang": 5.27, "bader_charge_e": 4.45, "atoms'_Hirshfeld_moments_muB": [0.0, 0.0], "moment_of_the_cell_muB": 0.0, "highest_filled_and_lowest_empty_level_on_the_mesh_from_the_vacuum_eV": [-3.76, -3.22], "binding_within_the_cluster_lifted_off_and_frozen_eV": 1.01, "binding_of_that_frozen_cluster_to_the_slab_eV": 13.52, "distance_to_its_periodic_image_ang": 9.6, "atoms_from_its_middle_ang": ["Ti -1.64 0.02 0.00", "Ti 1.64 -0.02 0.00"], "nearest_slab_atoms_ang": ["O 3.13 -0.57 0.80", "O -3.14 -0.53 0.81", "O -1.71 1.82 -0.08", "O 1.71 1.79 -0.08", "O -1.63 -0.48 -1.80", "O 1.61 -0.49 -1.81", "O -0.01 -0.64 0.70", "O 1.73 -2.95 -0.10", "O -1.76 -2.97 -0.10", "Zn -3.29 -2.47 1.05", "Zn 1.65 -2.54 -1.99", "Zn 3.28 -2.53 1.16", "Zn -1.67 -2.53 -2.00", "Zn 4.88 0.07 0.07", "Zn -3.21 2.83 0.58", "Zn -4.91 0.09 0.06", "Zn 3.30 0.11 -2.84", "Zn -0.01 0.11 -2.86", "Zn -0.01 -2.79 0.68", "Zn 3.17 2.84 0.58", "Zn -3.32 0.11 -2.84", "Zn -1.60 2.70 -1.94", "Zn 1.58 2.70 -1.92"]}}, "states_in_HSE06+D3(BJ)": {"lowest": {"moment_of_the_cell_muB": 2.0, "highest_filled_and_lowest_empty_level_on_the_mesh_from_the_vacuum_eV": [-3.24, -3.1]}, "clean slab": {"band_edges_from_the_vacuum_on_a_2x2_mesh_through_Gamma_eV": [-6.7, -4.17]}}, "lone_adatom": {"binding_against_the_free_atom_eV": {"r²SCAN+rVV10": 7.22, "PBEsol": 8.59, "rev-vdW-DF2": 8.33, "HSE06+D3(BJ)": 6.57}, "in_r²SCAN+rVV10": {"each_atom's_nearest_in_the_slab_ang": ["O 1.80, O 1.81, O 1.86, O 1.86"], "heights_over_the_clean_slab's_highest_atom_but_H_ang": [-0.9], "slab_bonds_parted": {"O–Zn": 6}, "largest_move_of_a_slab_atom_but_H_ang": 3.29, "bader_charge_e": 2.21, "atoms'_Hirshfeld_moments_muB": [0.0], "moment_of_the_cell_muB": 0.0, "highest_filled_and_lowest_empty_level_on_the_mesh_from_the_vacuum_eV": [-3.83, -3.12]}}, "free_atom's_unpaired_electrons": {"r²SCAN+rVV10": 4.0, "PBEsol": 4.0, "rev-vdW-DF2": 3.5, "HSE06+D3(BJ)": 2.0}, "bulk_metal_cohesive_energy_eV": {"r²SCAN+rVV10": 4.88, "PBEsol": 5.82, "rev-vdW-DF2": 5.38}, "clean_slab_in_r²SCAN+rVV10": {"band_edges_from_the_vacuum_on_a_2x2_mesh_through_Gamma_eV": [-5.91, -4.65]}, "notes_on_the_results": {"doubts": ["Under the lone adatom, a slab atom over 4.5 Å away moved by 3.0 Å, so its energy may include a change of the surface itself.", "The lone adatom lies 0.9 Å below the slab's highest atom but H, and so in the surface or a hollow of it.", "Under the lowest cluster, a slab atom over 4.5 Å away moved by 5.3 Å, so its energy may include a change of the surface itself.", "An atom of the lowest cluster lies 0.9 Å below the slab's highest atom but H, and so in the surface or a hollow of it.", "On the learned potentials, bonds of the slab parted under 72% of the clusters of four that were let down on it. Such structures are many, so a lower one may well have been missed, for the lone adatom too.", "The program questioned the state or energy of the lone adatom in HSE06+D3(BJ) (gap_may_close) and the lowest cluster in HSE06+D3(BJ) (gap_may_close)."]}, "run_times": ["relaxations with a learned potential, and not DFT, 3 runs (129 to 130 atoms): 7 to 18 s each on one shared H100.", "search for a cluster's structures on the learned potential PET-MAD-S v1.6.0, 2 runs (129 to 130 atoms): 548 to 2,019 s each on 8 vCPUs (AMD EPYC).", "search for a cluster's structures on the learned potential PET-OMat-S v1.0.0, 2 runs (129 to 130 atoms): 609 to 746 s each on 8 vCPUs (Intel Xeon).", "r²SCAN+rVV10 points of a first look at a cluster, in the DFT code, 11 runs (129 to 130 atoms): 228 to 589 s each on 8 vCPUs (AMD EPYC, AMD EPYC 9755, Intel Xeon).", "r²SCAN+rVV10 points of a first look at a cluster (first steps chosen on PET-MAD-S v1.6.0, corrected to them), in the DFT code, 2 runs (129 to 130 atoms): 309 to 464 s each on 8 vCPUs (AMD EPYC 9755).", "r²SCAN+rVV10 points of a first look at a cluster (first steps chosen on PET-OMat-S v1.0.0, corrected to them), in the DFT code, 3 runs (129 to 130 atoms): 276 to 489 s each on 8 vCPUs (AMD EPYC, AMD EPYC 9755).", "r²SCAN+rVV10 points that relax a cluster (first steps chosen on PET-OMat-S v1.0.0, corrected to them), in the DFT code, 3 runs (129 to 130 atoms): 59 to 6,088 s each on 8 vCPUs (AMD EPYC, Intel Xeon).", "r²SCAN+rVV10 points that relax a cluster (first steps chosen on PET-MAD-S v1.6.0, corrected to them), in the DFT code (130 atoms): 696 s on 8 vCPUs (AMD EPYC).", "r²SCAN+rVV10 points that relax a cluster, with the search for lower states (first steps chosen on PET-OMat-S v1.0.0, corrected to them), in the DFT code, 2 runs (129 to 130 atoms): 592 to 880 s each on 16 vCPUs (AMD EPYC, AMD EPYC 9755).", "search for a cluster's structures at the lone adatom's depth, on the learned potential PET-MAD-S v1.6.0, 2 runs (130 atoms): 340 to 404 s each on 16 vCPUs (AMD EPYC, Intel Xeon).", "search for a cluster's structures at the lone adatom's depth, on the learned potential PET-OMat-S v1.0.0, 2 runs (130 atoms): 215 to 298 s each on 16 vCPUs (AMD EPYC, Intel Xeon).", "r²SCAN+rVV10 points of a first look at a cluster (first steps chosen on PET-MAD-S v1.6.0, corrected to them), in the DFT code, 4 runs (130 atoms): 20 to 24 s each on one H100.", "r²SCAN+rVV10 points of a first look at a cluster (first steps chosen on PET-OMat-S v1.0.0, corrected to them), in the DFT code, 4 runs (130 atoms): 20 to 26 s each on one H100.", "r²SCAN+rVV10 points that relax a cluster (first steps chosen on PET-OMat-S v1.0.0, corrected to them), in the DFT code (130 atoms): 15 s on one H100.", "r²SCAN+rVV10 points that relax a cluster, with the search for lower states (first steps chosen on PET-OMat-S v1.0.0, corrected to them), in the DFT code (130 atoms): 37 s on one H100.", "PBEsol points that relax a cluster, with the search for lower states (first steps chosen on PET-OMat-S v1.0.0, corrected to them), in the DFT code (130 atoms): 37 s on one H100.", "rev-vdW-DF2 points that relax a cluster, with the search for lower states (first steps chosen on PET-OMat-S v1.0.0, corrected to them), in the DFT code (130 atoms): 30 s on one H100.", "HSE06+D3(BJ) single point of a cluster on its slab, with the search for lower states, in the DFT code, 2 runs (129 to 130 atoms): 69 to 75 s each on one H100.", "r²SCAN+rVV10 single points of a cluster lifted off its slab, with the search for lower states, in the DFT code (2 atoms): 14 s on one H100.", "r²SCAN+rVV10 relaxation of a clean slab (128 atoms): 218 s on 16 vCPUs (AMD EPYC).", "test of whether clusters break a slab's bonds, on the learned potential PET-MAD-S v1.6.0 (132 atoms): 390 s on 4 vCPUs (AMD EPYC).", "test of whether clusters break a slab's bonds, on the learned potential PET-OMat-S v1.0.0 (132 atoms): 309 s on 4 vCPUs (AMD EPYC).", "drawing of a cluster's random starts, 5 runs (129 to 131 atoms): 3 to 4 s each on 4 vCPUs (AMD EPYC, Intel Xeon).", "PBEsol relaxation of a clean slab, 2 runs (128 atoms): 20 to 244 s each on 16 vCPUs (AMD EPYC).", "PBEsol points that relax a cluster, with the search for lower states (first steps chosen on PET-OMat-S v1.0.0, corrected to them), in the DFT code (129 atoms): 179 s on 16 vCPUs (AMD EPYC).", "rev-vdW-DF2 relaxation of a clean slab, 2 runs (128 atoms): 34 to 273 s each on 16 vCPUs (AMD EPYC).", "rev-vdW-DF2 points that relax a cluster, with the search for lower states (first steps chosen on PET-OMat-S v1.0.0, corrected to them), in the DFT code (129 atoms): 192 s on 16 vCPUs (AMD EPYC).", "HSE06+D3(BJ) single point of a cluster on its slab, with the search for lower states, in the DFT code (129 atoms): 5,347 s on 32 vCPUs (Intel Xeon).", "r²SCAN+rVV10 points that relax a cluster, with the search for lower states, in the DFT code (129 atoms): 40 s on one H100.", "PBEsol points that relax a cluster, with the search for lower states, in the DFT code (129 atoms): 19 s on one H100.", "rev-vdW-DF2 points that relax a cluster, with the search for lower states, in the DFT code (129 atoms): 26 s on one H100.", "r²SCAN+rVV10 single point of a clean slab, with the search for lower states, in the DFT code (128 atoms): 152 s on 16 vCPUs (AMD EPYC).", "r²SCAN+rVV10 states of a free atom in the DFT code (1 atoms): 54 s on 8 vCPUs (AMD EPYC).", "r²SCAN+rVV10 relaxation of a bulk metal in the DFT code (2 atoms): 18 s on 8 vCPUs (AMD EPYC).", "r²SCAN+rVV10 single point of a clean slab, for its band edges, in the DFT code (128 atoms): 11 s on one H200.", "PBEsol single point of a clean slab, with the search for lower states, in the DFT code (128 atoms): 90 s on 16 vCPUs (AMD EPYC).", "PBEsol states of a free atom in the DFT code (1 atoms): 69 s on 8 vCPUs (AMD EPYC).", "PBEsol relaxation of a bulk metal in the DFT code (2 atoms): 9 s on 8 vCPUs (AMD EPYC).", "rev-vdW-DF2 single point of a clean slab, with the search for lower states, in the DFT code (128 atoms): 140 s on 16 vCPUs (AMD EPYC).", "rev-vdW-DF2 states of a free atom in the DFT code (1 atoms): 124 s on 8 vCPUs (AMD EPYC).", "rev-vdW-DF2 relaxation of a bulk metal in the DFT code (2 atoms): 12 s on 8 vCPUs (AMD EPYC).", "HSE06+D3(BJ) single point of a clean slab, with the search for lower states, in the DFT code (128 atoms): 55 s on one H200.", "HSE06+D3(BJ) states of a free atom in the DFT code (1 atoms): 41 s on 8 vCPUs (AMD EPYC).", "HSE06+D3(BJ) single point of a clean slab, for its band edges, in the DFT code (128 atoms): 12 s on one H200."]}